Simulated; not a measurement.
{"reaction": "Co(acac)2 + TiCl4 → Co(acac)Cl + Ti(acac)Cl3", "what": "Exchange of ligands in the gas: acac on Co changes places with Cl on the Ti of TiCl4.", "abbreviations": {"acac": "acetylacetonate, C5H7O2"}, "about": "One reaction of two uncharged molecules in the gas. The first is a precursor for atomic layer or chemical vapour deposition, a fragment of one or the product of its earlier exchanges, and the other a co-reactant, etchant, by-product or radical that it may meet. Such reactions run where doses overlap, and are only analogues of those on a surface. The reaction was listed by rule, so the same pair may react faster in another way, and its molecules may never have been made. Each is taken as a monomer, though some, such as BH3 and many of Al's, dimerise. Formulas show which atoms are joined, and no multiple bonds.", "method": {"program": "PySCF 2.15.1, in Gaussian basis sets with density fitting. Elements beyond Kr have scalar-relativistic core potentials, and lighter ones no relativity.", "search": "The learned potential OrbMol-v2 searched each molecule's shapes, conformers and spins. It sought the path from random guesses with the bonds half made, and by drawing the free molecules together, and followed each saddle down on both sides. Isomers of one complex are taken to interconvert freely.", "structures": "The lowest few forms of each molecule and the lowest path's saddles were relaxed in ωB97X-D3(BJ), in def2-TZVP with def2-SVP on C and H. So were that path's intermediates, and the reactants' complex and the deepest one where the potential binds them by over 34 kJ/mol, in one whole spin. That functional also gave the harmonic vibrations (by finite differences), the dipoles, the Mayer bond orders and the Hirshfeld charges, whose free atoms are spherical, spin-restricted Hartree–Fock ones.", "energies": "Single points on those structures in def2-TZVPD, with no counterpoise correction. ωB97M-V is the main method, and each molecule has the spin that is lowest in it. Open shells are unrestricted, and so is a singlet saddle, pair's complex or molecule with a partly filled d shell, where ωB97X-D3(BJ) finds that lower. Those states were tested for stability only in that functional, from which the others start. The d⁰ molecules of Cr, Ru and Os were tested too, unless a doubt says otherwise, but are taken as open shells only where all four functionals prefer that by 8 kJ/mol or more, since exact exchange favours it. Other singlet molecules are restricted and untested. r²SCAN has no exact exchange, and usually puts barriers too low. Spin–orbit coupling is left out, but for the levels of free O, OH and halogen atoms, which are from separate first-order PBE0 runs in our DFT code.", "thermal_terms": "Ideal gases at 1 bar, of rigid rotors with unscaled harmonic vibrations, each in one conformer. The entropy of modes under about 100 cm⁻¹ is damped by Grimme's formula. All the methods share these terms."}, "known_errors": ["Against measurements on small molecules, ωB97M-V missed three of our five marks. Its reaction enthalpies are off by 7 kJ/mol on average (8%) in 27 cases with no transition metal, which passed, and by 20 (24%) in 14 with one, which missed. Its 16 rates of abstraction are off threefold on average, which passed. Its 12 other rates are off twentyfold, and their changes between like cases by 106%, which missed. The worst are its only two of transition metals: Ti(NMe2)4 with NH3 is ten million times too slow, for no known reason, and Fe(CO)4 with H2, which changes spin, 20,000 times too fast. Its 20 activation energies are off by 7 kJ/mol (42%), which missed. In that order CCSD(T), which lacks that Ti case, is off by 6%, 16%, elevenfold, eightfold and 21%. Four more cases have no calculated rate. Nearly all the rates are of silanes and germanes, and none is of Mo, W, Ru, Rh or Ir, nor of an exchange between centres, a silylation, an addition to an oxo or a transfer of O.", "In 47 random cases with a rate, most of them small, a separate search from other random starts gave one over ten times higher in 1 (2%), by 300,000 times, and over ten times lower in 2.", "DFT refines only the potential's lowest saddle for a stage, unless that fails. "], "molecules": {"Co(acac)2": {"spin": "quartet", "reacting_bonds": ["Co–O 1.95 Å, order 0.48; summed over that group's 2 donor atoms, 0.97"], "charges_e": ["Co +0.43"], "dipole_D": 0.01, "symmetry_number": 4}, "TiCl4": {"spin": "singlet", "reacting_bonds": ["Ti–Cl 2.16 Å, order 1.20"], "dipole_D": 0.0, "symmetry_number": 12}, "Co(acac)Cl": {"spin": "quartet", "reacting_bonds": ["Co–Cl 2.14 Å, order 1.01"], "charges_e": ["Co +0.42"], "dipole_D": 6.41, "symmetry_number": 2}, "Ti(acac)Cl3": {"spin": "singlet", "reacting_bonds": ["Ti–O 1.90 Å, order 0.69; summed over that group's 2 donor atoms, 1.19"], "dipole_D": 7.72, "symmetry_number": 1}}, "reaction_enthalpy_at_298_K_kJ_mol": {"ωB97M-V": 5.7, "PW6B95-D3(BJ)": 6.9, "PBE0-D3(BJ)": 8.3, "r²SCAN-D4": 6.8, "range": "2.6 kJ/mol, of values near zero", "signs": "agree"}, "of_which_zero_point_kJ_mol": -0.3, "reaction_entropy_at_298_K_J_mol_K": 25.9, "ωB97M-V_reaction_free_energy_at_1_bar_kJ_mol": {"100 °C": -3.8, "200 °C": -6.2, "300 °C": -8.5, "400 °C": -10.8}, "paths": [{"whole_spin": "quartet", "tries": 320, "path": "The lowest found, which DFT didn't confirm whole, so it has no rate. A lower one may exist.", "another_search": "Those tries were in two searches, of which the other found no path.", "stages": [{"no_saddle_in_DFT": "The potential has one between the reactants' complex and an intermediate with both the old and the new bonds. Its run crashed, or ran out of time or memory."}, {"no_saddle_in_DFT": "The potential has one between an intermediate with both the old and the new bonds and the products' complex. Its run crashed, or ran out of time or memory."}], "lowest_complexes_found": [{"what": "the products' complex", "enthalpy_over_the_free_reactants_at_298_K_kJ_mol": {"ωB97M-V": -110.5, "PW6B95-D3(BJ)": -111.4, "PBE0-D3(BJ)": -104.8, "r²SCAN-D4": -102.3, "range": "9.1 kJ/mol, 8% of their mean size", "signs": "agree"}, "entropy_at_298_K_J_mol_K": -172.5, "parting": ["Co–O 2.87 Å, order 0.00", "Ti–Cl 2.54 Å, order 0.58"], "forming": ["Co–Cl 2.29 Å, order 0.56", "Ti–O 1.89 Å, order 0.75; summed over that group's 2 donor atoms, 1.25"], "other_bonds_between_the_two": ["Co–Cl 2.31 Å, order 0.53"], "charge_on_the_first_reactants_atoms_e": 0.24, "spin_on_them": 2.85}, {"what": "an intermediate with both the old and the new bonds", "enthalpy_over_the_free_reactants_at_298_K_kJ_mol": {"ωB97M-V": -100.7, "PW6B95-D3(BJ)": -106.0, "PBE0-D3(BJ)": -92.1, "r²SCAN-D4": -88.4, "range": "17.6 kJ/mol, 18% of their mean size", "signs": "agree"}, "entropy_at_298_K_J_mol_K": -185.2, "parting": ["Co–O 1.95 Å, order 0.51; summed over that group's 2 donor atoms, 0.67", "Ti–Cl 2.48 Å, order 0.68"], "forming": ["Co–Cl 2.33 Å, order 0.56", "Ti–O 2.06 Å, order 0.36"], "other_bonds_between_the_two": ["O–Ti 2.13 Å, order 0.32"], "charge_on_the_first_reactants_atoms_e": 0.28, "spin_on_them": 2.93}]}], "run_times": ["search over shapes, conformers and spins, with the learned potential OrbMol-v2 (29 atoms): 114 s on 16 vCPUs (Intel Xeon).", "ωB97X-D3(BJ) relaxations and vibrations, and single points in four functionals, in PySCF, 2 runs (18 to 29 atoms): 1,382 to 11,269 s each on 16 vCPUs (AMD EPYC, Intel Xeon).", "search over shapes, conformers and spins, with the learned potential OrbMol-v2, 3 runs (5 to 18 atoms): 18 to 69 s each on 4 vCPUs (Intel Xeon).", "ωB97X-D3(BJ) relaxations and vibrations, and single points in four functionals, in PySCF, 2 runs (5 to 16 atoms): 186 to 5,466 s each on 8 vCPUs (AMD EPYC).", "search for a reaction's path, with the learned potential OrbMol-v2, 2 runs (34 atoms): 1,898 to 5,074 s each on 16 vCPUs (AMD EPYC, Intel Xeon).", "ωB97X-D3(BJ) relaxation of a complex, its vibrations, and single points in four functionals, in PySCF, 5 runs (34 atoms): 34,093 to 55,121 s each on 32 vCPUs (AMD EPYC).", "a saddle search in PySCF, with no result as it passed its time limit, 2 runs: 60,004 s each on 32 vCPUs (AMD EPYC).", "a saddle search in PySCF, with no result as it passed its time limit, 2 runs: 60,004 s each on 60 vCPUs (AMD EPYC)."]}